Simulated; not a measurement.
{"material": "Fm-3m Rb₂Se(111) on P4/nmm LaSF(001)", "family": "junctions of semiconductors and insulators", "design": {"substrate": "LaSF", "film": "Rb2Se", "fit": 1}, "method": "One abrupt interface between two stoichiometric slabs in vacuum, at 0 K, with the film strained to the substrate. Each crystal was relaxed beforehand in r²SCAN+rVV10 in VASP. The learned potential PET-MAD ranked its faces and endings, and with D3 chose the arrangement, and but for a ferromagnet set the film's thinning and inner displacements and each slab's far face, which DFT holds as they are. r²SCAN+rVV10 in our DFT code (PAW, 480 eV, dipole correction) relaxed up to 6 Å on each side of the interface, and the same atoms of each slab alone, for up to three pairs of endings. The values are those of the pair with the highest work of separation less what its two cuts cost in the potential. Band edges are those of the unstrained bulk crystals in HSE06, plus any spin–orbit shift from r²SCAN in VASP, lined up by the atoms' potentials in each slab's middle, and followed to the interface along any field there.", "check_against_measurements": {"summary": "The valence offsets were compared with published measurements on 103 pairs, whatever face was measured, and the conduction offsets on 40, many of them derived from measured gaps. They were 0.91 and 0.93 eV off (root mean square). Half of the valence offsets were within 0.38 eV, but 19 missed by over 1 eV, and the worst by 3.9 eV. Sorted afterwards, those with a face that is said to be made neutral by a partly filled plane, or with a warning of a field, did no better than predicting no change, and those with a gap of over 6 eV were about 1.2 eV off. The work and the dipole are unchecked. About a fifth of the library was added after this comparison: most of its magnets, ordered alloys and semimetals, every crystal of over 24 atoms, and those with Pr, Nd or a noble gas.", "properties": {"valence offset": {"bar": "missed, with a mean error in a change of 0.92 eV, against a bar of 0.35 and 1.76 for predicting no change", "least_change_taken_as_resolved": "0.95 eV"}, "conduction offset": {"bar": "missed, with a mean error in a change of 0.70 eV, against a bar of 0.35 and 1.42 for predicting no change", "least_change_taken_as_resolved": "0.95 eV"}}}, "known_limit": "Our DFT code often warns that a k-mesh, which is shifted off Γ, lacks the crystal's symmetry. For 107 bulk crystals with that warning, the HSE06 gaps were within 0.1 eV of VASP's. Its effect on the slabs is untested.", "warnings": ["Nothing tests whether the two crystals would react, or whether this interface could be grown. Other faces, endings or oxygen contents can give very different values."], "caution": "Some of these results are doubtful; see the notes after them.", "substrate": {"formula": "LaSF", "space_group": "P4/nmm", "lattice_lengths_A": [4.039, 4.039, 6.932], "face": "(001)", "cells_in_the_ending": 1, "outer_planes_before_relaxing": "S, La at 0.8 Å, F₂ at 2.4 Å", "hse06_gap_eV": 2.35, "spin_orbit_coupling_included": true, "bare_ionisation_energy_eV": 7.01, "bare_electron_affinity_eV": 4.66}, "film": {"formula": "Rb2Se", "space_group": "Fm-3m", "lattice_lengths_A": [7.993, 7.993, 7.993], "face": "(111)", "cells_in_the_ending": 1, "outer_planes_before_relaxing": "Rb, Se at 1.2 Å, Rb at 2.3 Å", "hse06_gap_eV": 2.63, "spin_orbit_coupling_included": true, "bare_ionisation_energy_eV": 3.37, "bare_electron_affinity_eV": 0.74}, "fit": "3 cells of Rb₂Se(111) on 5 of LaSF(001), with [10-1] along [110], in 81.6 Å² and 126 atoms; the film is strained by +1.1% and −2.8% in the plane and +0.9% along its normal", "values": {"valence_offset_eV": 2.22, "conduction_offset_eV": 2.5, "work_of_separation_J_per_m2": 0.21, "shortest_distance_across_A": 3.37, "interface_dipole_eV": -1.42, "alignment": "staggered (type II), with the lower conduction edge in LaSF and the higher valence edge in Rb₂Se"}, "standard_errors": {"valence_offset_eV": 0.2, "conduction_offset_eV": 0.2}, "definitions": {"valence_offset_eV": "The film's valence edge less the substrate's.", "conduction_offset_eV": "The film's conduction edge less the substrate's.", "work_of_separation_J_per_m2": "The energy to part the interface into two relaxed slabs, with the film still strained.", "shortest_distance_across_A": "The shortest distance between an atom of the substrate and one of the film.", "interface_dipole_eV": "How far joining raises the film's levels against the substrate's, from where a common vacuum level puts them.", "standard_errors": "Rough allowances for tied endings, a field in a slab or charge in r²SCAN's bands. They aren't statistical, and leave out the method's own error."}, "search": ["the learned potential PET-MAD, with D3's dispersion, relaxed 32 placings, and has a work of separation of 0.34 J/m² for this one", "LaSF ends, before relaxing and in one cell of its face, in S, La at 0.8 Å, F₂ at 2.4 Å", "Rb₂Se ends, before relaxing and in one cell of its face, in Rb, Se at 1.2 Å, Rb at 2.3 Å"], "other_endings": [], "bonding": "shortest distance across 3.37 Å (Rb–S, the film's atom first); contacts within 1.17 times their covalent radii and 0.7 Å of both atoms' shortest: Rb–S 6.1 per nm² at 3.37–3.79 Å, Rb–La 2.5 per nm² at 4.27–4.29 Å", "structure": {"cell_A": [[4.039, 4.039, 0.0], [-12.116, 8.077, 0.0], [0.0, 0.0, 51.84]], "symbols": "S La F F La S S La F F La S S La F F La S S La F F La S S La F F La S S La F F La S S La F F La S S La F F La S S La F F La S S La F F La S S La F F La S S La F F La S S La F F La S S La F F La S S La F F La S Rb Se Rb Rb Se Rb Rb Se Rb Rb Se Rb Rb Se Rb Rb Se Rb Rb Se Rb Rb Se Rb Rb Se Rb Rb Se Rb Rb Se Rb Rb Se Rb", "substrate_atoms": 90, "positions_from_the_learned_potential_A": [[-6.06, 8.08, 6.67], [-8.07, 10.09, 7.57], [-8.07, 8.07, 9.18], [-6.06, 10.09, 9.18], [-6.06, 8.08, 10.79], [-8.08, 10.1, 11.61], [-6.06, 8.08, 13.72], [-8.08, 10.1, 14.54], [-8.08, 8.08, 16.13], [-6.06, 10.1, 16.13], [-6.06, 8.08, 17.72], [-8.08, 10.1, 18.54], [-6.06, 8.08, 20.65], [-8.07, 10.09, 21.43], [-8.08, 8.07, 23.08], [-6.07, 10.09, 23.08], [-6.07, 8.1, 24.65], [-8.1, 10.07, 25.62], [-2.02, 4.04, 6.67], [-4.03, 6.05, 7.57], [-4.03, 4.03, 9.18], [-2.02, 6.05, 9.18], [-2.02, 4.04, 10.79], [-4.04, 6.06, 11.61], [-2.02, 4.04, 13.72], [-4.04, 6.06, 14.54], [-4.04, 4.04, 16.13], [-2.02, 6.06, 16.13], [-2.02, 4.04, 17.72], [-4.04, 6.06, 18.54], [-2.02, 4.04, 20.65], [-4.03, 6.05, 21.45], [-4.03, 4.04, 23.11], [-1.99, 6.05, 23.12], [-1.99, 4.04, 24.75], [-4.03, 6.08, 25.6], [-6.06, 4.04, 6.67], [-8.07, 6.05, 7.57], [-4.03, 8.07, 9.18], [-6.06, 6.05, 9.18], [-6.06, 4.04, 10.79], [-8.08, 6.06, 11.61], [-2.02, 8.08, 13.72], [-8.08, 6.06, 14.54], [-4.04, 8.08, 16.13], [-6.06, 6.06, 16.13], [-2.02, 8.08, 17.72], [-8.08, 6.06, 18.54], [-2.02, 8.08, 20.65], [-8.07, 6.05, 21.44], [-4.04, 8.09, 23.1], [-6.06, 6.06, 23.1], [-6.04, 4.05, 24.64], [-8.1, 6.07, 25.63], [-10.09, 8.08, 6.67], [0.0, 2.01, 7.57], [-8.07, 12.11, 9.18], [-10.09, 10.09, 9.18], [-10.09, 8.08, 10.79], [0.0, 2.02, 11.61], [-10.1, 8.08, 13.72], [0.0, 2.02, 14.54], [0.0, 0.0, 16.13], [2.02, 2.02, 16.13], [-10.1, 8.08, 17.72], [0.0, 2.02, 18.54], [-10.1, 8.08, 20.65], [-0.01, 2.03, 21.44], [-8.08, 12.11, 23.08], [2.02, 2.02, 23.08], [-10.11, 8.07, 24.62], [0.0, 1.99, 25.66], [2.02, 4.04, 6.67], [0.0, 6.05, 7.57], [0.01, 4.03, 9.18], [-2.02, 2.02, 9.18], [2.02, 4.04, 10.79], [0.0, 6.06, 11.61], [2.02, 4.04, 13.72], [0.0, 6.06, 14.54], [0.0, 4.04, 16.13], [-2.02, 2.02, 16.13], [2.02, 4.04, 17.72], [0.0, 6.06, 18.54], [2.02, 4.04, 20.65], [0.01, 6.06, 21.46], [-0.0, 4.04, 23.12], [-2.01, 2.02, 23.1], [2.03, 4.03, 24.63], [0.03, 6.07, 25.66], [1.0, 2.34, 45.17], [-1.25, 4.6, 43.96], [-2.16, 1.47, 42.72], [-1.22, 4.56, 40.44], [-2.13, 1.44, 39.26], [0.99, 2.35, 38.09], [-2.11, 1.42, 35.79], [1.01, 2.33, 34.61], [-1.25, 4.6, 33.43], [1.03, 2.31, 31.05], [-1.27, 4.53, 29.9], [1.9, 5.43, 28.64], [-5.73, 9.07, 45.17], [-7.98, 11.33, 43.96], [-8.9, 8.2, 42.72], [-7.95, 11.29, 40.44], [-8.86, 8.17, 39.26], [-5.74, 9.08, 38.09], [-8.85, 8.15, 35.79], [-5.72, 9.06, 34.61], [-7.98, 11.33, 33.43], [-5.68, 9.1, 31.13], [-7.96, 11.3, 30.04], [-8.82, 8.15, 28.65], [-4.38, 3.69, 45.17], [-6.64, 5.95, 43.96], [-3.51, 6.86, 42.72], [-6.6, 5.9, 40.44], [-3.48, 6.82, 39.26], [-4.39, 3.7, 38.09], [-3.46, 6.8, 35.79], [-4.38, 3.68, 34.61], [-6.64, 5.94, 33.43], [-4.35, 3.59, 31.04], [-6.59, 5.96, 30.09], [-3.5, 6.87, 28.8]], "relaxed_positions_A": [[-6.06, 8.08, 6.67], [-8.07, 10.09, 7.57], [-8.07, 8.07, 9.18], [-6.06, 10.09, 9.18], [-6.06, 8.08, 10.79], [-8.08, 10.1, 11.61], [-6.06, 8.08, 13.72], [-8.08, 10.1, 14.54], [-8.08, 8.08, 16.13], [-6.06, 10.1, 16.13], [-6.06, 8.08, 17.72], [-8.08, 10.1, 18.54], [-6.06, 8.08, 20.65], [-8.08, 10.09, 21.43], [-8.08, 8.07, 23.06], [-6.07, 10.09, 23.06], [-6.07, 8.08, 24.63], [-8.1, 10.06, 25.57], [-2.02, 4.04, 6.67], [-4.03, 6.05, 7.57], [-4.03, 4.03, 9.18], [-2.02, 6.05, 9.18], [-2.02, 4.04, 10.79], [-4.04, 6.06, 11.61], [-2.02, 4.04, 13.72], [-4.04, 6.06, 14.54], [-4.04, 4.04, 16.13], [-2.02, 6.06, 16.13], [-2.02, 4.04, 17.72], [-4.04, 6.06, 18.54], [-2.02, 4.04, 20.65], [-4.03, 6.06, 21.45], [-4.03, 4.05, 23.09], [-2.0, 6.06, 23.09], [-2.0, 4.04, 24.7], [-4.03, 6.08, 25.57], [-6.06, 4.04, 6.67], [-8.07, 6.05, 7.57], [-4.03, 8.07, 9.18], [-6.06, 6.05, 9.18], [-6.06, 4.04, 10.79], [-8.08, 6.06, 11.61], [-2.02, 8.08, 13.72], [-8.08, 6.06, 14.54], [-4.04, 8.08, 16.13], [-6.06, 6.06, 16.13], [-2.02, 8.08, 17.72], [-8.08, 6.06, 18.54], [-2.02, 8.08, 20.65], [-8.08, 6.06, 21.44], [-4.03, 8.08, 23.08], [-6.06, 6.06, 23.08], [-6.05, 4.05, 24.62], [-8.11, 6.07, 25.59], [-10.09, 8.08, 6.67], [0.0, 2.01, 7.57], [-8.07, 12.11, 9.18], [-10.09, 10.09, 9.18], [-10.09, 8.08, 10.79], [0.0, 2.02, 11.61], [-10.1, 8.08, 13.72], [0.0, 2.02, 14.54], [0.0, 0.0, 16.13], [2.02, 2.02, 16.13], [-10.1, 8.08, 17.72], [0.0, 2.02, 18.54], [-10.1, 8.08, 20.65], [-0.01, 2.02, 21.44], [-8.09, 12.11, 23.07], [2.0, 2.01, 23.07], [-10.11, 8.06, 24.6], [-0.0, 2.0, 25.61], [2.02, 4.04, 6.67], [0.0, 6.05, 7.57], [0.01, 4.03, 9.18], [-2.02, 2.02, 9.18], [2.02, 4.04, 10.79], [0.0, 6.06, 11.61], [2.02, 4.04, 13.72], [0.0, 6.06, 14.54], [0.0, 4.04, 16.13], [-2.02, 2.02, 16.13], [2.02, 4.04, 17.72], [0.0, 6.06, 18.54], [2.02, 4.04, 20.65], [0.0, 6.06, 21.46], [-0.0, 4.04, 23.09], [-2.01, 2.02, 23.08], [2.02, 4.02, 24.61], [0.04, 6.07, 25.61], [1.0, 2.34, 45.15], [-1.25, 4.6, 43.94], [-2.16, 1.48, 42.71], [-1.22, 4.56, 40.43], [-2.13, 1.44, 39.25], [0.99, 2.36, 38.07], [-2.12, 1.42, 35.77], [1.01, 2.34, 34.59], [-1.25, 4.6, 33.41], [1.04, 2.31, 31.07], [-1.26, 4.53, 29.9], [1.9, 5.47, 28.64], [-5.73, 9.07, 45.15], [-7.98, 11.33, 43.94], [-8.9, 8.21, 42.71], [-7.95, 11.29, 40.43], [-8.86, 8.17, 39.25], [-5.74, 9.09, 38.07], [-8.85, 8.15, 35.77], [-5.72, 9.07, 34.59], [-7.98, 11.33, 33.41], [-5.68, 9.08, 31.13], [-7.94, 11.31, 29.98], [-8.8, 8.18, 28.66], [-4.38, 3.69, 45.15], [-6.64, 5.95, 43.94], [-3.51, 6.86, 42.71], [-6.6, 5.91, 40.43], [-3.48, 6.82, 39.25], [-4.39, 3.7, 38.07], [-3.46, 6.81, 35.77], [-4.38, 3.68, 34.59], [-6.64, 5.95, 33.41], [-4.35, 3.61, 31.08], [-6.58, 5.95, 30.02], [-3.5, 6.85, 28.8]], "largest_force_eV_per_A": 0.042}, "notes_on_the_results": {"warnings": ["The slab of LaSF carries a field, by which its levels are put 0.13 eV lower at the interface than in its middle. The values are less sure for that.", "In r²SCAN's narrower gaps the two crystals' bands overlap, so charge that passes between them may make the offsets too small."]}, "run_times": ["structure search with the learned potential PET-MAD and D3 (126 atoms): 108 s on 16 vCPUs (Intel Xeon).", "r²SCAN+rVV10 potentials and edges of a bulk crystal in our DFT code, 2 runs (3 to 6 atoms): 5 to 9 s each on 16 vCPUs (AMD EPYC, Intel Xeon).", "HSE06 band edges of a bulk crystal in our DFT code, 2 runs (3 to 6 atoms): 5 to 19 s each on 16 vCPUs (AMD EPYC, Intel Xeon).", "r²SCAN+rVV10 relaxation of a slab in our DFT code, 3 runs (36 to 126 atoms): 68 to 701 s each on 16 vCPUs (AMD EPYC, Intel Xeon).", "r²SCAN+rVV10 single point of a slab in our DFT code, 3 runs (36 to 126 atoms): 42 to 234 s each on 16 vCPUs (AMD EPYC, Intel Xeon)."]}